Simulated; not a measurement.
{"formula": "Sr6Lu2Al4O15", "space_group": "C2", "property": "band gap", "method": {"name": "HSE06, without phonons or spin–orbit coupling, but for the values that name the coupling", "program": "dft", "known_error": "In our tests on crystals other than halides to which it gave 4 to 6 eV, HSE06 missed 14 measured band gaps by 0.4 eV on average, nearly always too narrow, and 28 edges of absorption by as much, either way."}, "notes": ["The change that spin–orbit coupling makes to the gap is from HSE06 made self-consistent with it.", "Coordinates of k are in the reciprocal axes of the conventional cell."], "values": {"band_gap_eV": 5.71, "gap_type": "indirect", "valence_top_at": "zone-boundary point k = (0, 0, 0.5)", "conduction_bottom_at": "Γ", "least_direct_gap_eV": 5.77, "least_direct_gap_at": "Γ", "band_gap_with_spin_orbit_eV": 5.7, "least_direct_gap_with_spin_orbit_eV": 5.77}, "structure": {"cell": {"a": 17.457, "b": 5.705, "c": 7.646, "beta": 90.94}, "sites": [["Sr", "2a", 0, 0, 0], ["Sr", "2b", 0, 0.9358, 0.5], ["Sr", "4c", 0.1603, 0.5582, 0.9694], ["Sr", "4c", 0.1734, 0.5382, 0.5023], ["Lu", "4c", 0.1573, 0.0354, 0.2468], ["Al", "4c", 0.0137, 0.5, 0.2273], ["Al", "4c", 0.1912, 0.0461, 0.756], ["O", "2a", 0, 0.497, 0], ["O", "4c", 0.0466, 0.2173, 0.2742], ["O", "4c", 0.0708, 0.6114, 0.6913], ["O", "4c", 0.0881, 0.7087, 0.2575], ["O", "4c", 0.1382, 0.0315, 0.9506], ["O", "4c", 0.1599, 0.0371, 0.535], ["O", "4c", 0.2391, 0.3196, 0.2271], ["O", "4c", 0.2424, 0.3123, 0.7672]], "relaxed_in": "r²SCAN", "starting_structure": "a guess, made by putting other elements into another crystal's structure, and relaxing or resizing it with learned potentials"}, "ground_state": {"method": "r²SCAN", "program": "dft", "energy_above_hull_meV_per_atom": 0, "band_gap_eV": 4.74, "magnetic_order": "none"}, "run_times": {"this_property": ["HSE06 single point with band energies (27 atoms, 15 k-points, bands at 6 k-points): 22 s on 16 vCPUs (AMD EPYC).", "r²SCAN+SOC single point with band energies (27 atoms, 16 k-points, with a search for the band edges over many further k-points): 55 s on 16 vCPUs (Intel Xeon).", "HSE06+SOC single point with band energies (27 atoms, 15 k-points, bands at 2 k-points): 3.7 min on 32 vCPUs (Intel Xeon).", "Together these used 2.3 vCPU-hours."]}}